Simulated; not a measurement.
{"property": "nucleation of a metal on a surface: a small cluster, flat against heaped", "metal": "Mn", "atoms": 2, "substrate": "graphene", "series": ["Mn clusters on graphene, by the number of atoms", "Clusters of 2 atoms on graphene, by the metal", "Clusters of 2 Mn atoms, by the substrate"], "slab": "It's one free-standing layer. Its cell has 50 atoms.", "method": "Plane-wave PAW DFT, with a dipole correction, a 4×4 k-mesh and 0.05 eV of Gaussian smearing, from which the energies are extrapolated to none. r²SCAN+rVV10 (cutoff 510 eV) chose the structures. PBEsol (420 eV) and rev-vdW-DF2 (420 eV) relaxed those again wherever they give a value, with no wider search. Each of these has its own lattice constant. In the DFT code each final energy had a search for lower electronic states with collinear spins, which doesn't try every magnetic order. There is no spin–orbit, zero-point or thermal term, and no vibrations were calculated. The free atom is in each method's lowest state, which needn't be the real atom's.", "search": "The learned potentials PET-MAD-S v1.6.0 and PET-OMat-S v1.0.0 (with D3) and a third one relaxed 350 random, grown and altered starts, and any that split or came within 4.3 Å of its periodic image was dropped. r²SCAN+rVV10 at 450 eV on a 2×2 k-mesh shifted off Γ began to relax 14 of their low structures, and went on with 8, of which 4 had the full settings. A potential also chose some of the relaxations' steps, but every structure here ends on DFT's own forces (at most 0.06 eV/Å, or 0.08 in the other relaxed methods).", "definitions": "A cluster is heaped if an atom sits on top of others, or stands over 1.2 Å above one and clearly further from the slab, so an upright one counts. Any other is called flat, and can be tilted, puckered or even three-dimensional. Either may be a saddle. One under which a bond of the slab has parted counts apart, as reacted. Reactions, alloying and defects weren't searched for. But for their difference, the energies are of the lower of flat and heaped, and a positive binding is a gain.", "known_errors": "This method missed our own marks against measurements. In r²SCAN+rVV10, dimers' binding on metals had a median error of 47% (0.09 eV; always guessing the measured median gives 34%), too strong in 6 of 14, with the right sign in 10 of 11 changes over 0.1 eV. Lone atoms' binding, nearly all on metals, had a median error of 26% (0.53 eV; always guessing the measured median gives 15%), too strong in 21 of 26, with the right sign in 48 of 62 changes over 0.1 eV. Whether the flat cluster of six is the lower gave the observed wetting in 50 of 59 pairs, and wrongly said 'wets' in 9 and 'does not wet' in 0, while guessing that metals alone are wetted gets 50. No nitride, silica or passivated face was among these. A search of twice the effort from another seed, on 25 random pairs of this sort, ended over 0.1 eV lower for 8 of 129 structures and as much higher for 1 (by at most 1.2 eV, or 11% of that one's binding against free atoms). It found 6 forms that the first hadn't, and missed 3. With a denser mesh (and a metal one layer thicker) or a wider sheet, the binding per atom of 12 clusters of four against free atoms moved by at most 0.09 eV (2%). Heaped less flat moved by at most 0.11 eV (10% of its mean size), but for one case whose new search missed the lowest heap, by 2.0 eV.", "energies_eV": {"heaped less flat, for the whole cluster (positive if flat is lower)": {"r²SCAN+rVV10": 0.34, "PBEsol": -0.7, "rev-vdW-DF2": -0.42}, "binding per atom, against lone adatoms": {"r²SCAN+rVV10": 0.38, "PBEsol": 0.68, "rev-vdW-DF2": 0.64}, "binding of the last atom, against a lone adatom": {"r²SCAN+rVV10": 0.76, "PBEsol": 1.36, "rev-vdW-DF2": 1.28}, "binding per atom, against free atoms": {"r²SCAN+rVV10": 0.78, "PBEsol": 1.16, "rev-vdW-DF2": 0.84}}, "agreement_on_the_sign": {"heaped less flat, for the whole cluster (positive if flat is lower)": "the methods disagree", "binding per atom, against lone adatoms": "all 3 methods agree"}, "structures_in_r²SCAN+rVV10": {"surface_cell_ang": [[12.27, 0.0], [6.14, 10.63]], "flat": {"shape": "a line", "raised_atoms": 0, "distances_between_neighbours_ang": [2.84], "each_atom's_nearest_in_the_slab_ang": ["C 2.53, C 2.77, C 2.80", "C 2.58, C 2.67, C 2.69, C 2.85, C 2.87, C 2.95"], "heights_over_the_clean_slab's_highest_atom_but_H_ang": [2.46, 2.33], "largest_move_of_a_slab_atom_but_H_ang": 0.04, "bader_charge_e": 0.76, "atoms'_Hirshfeld_moments_muB": [5.3, 5.2], "moment_of_the_cell_muB": 10.8, "work_function_eV": 3.45, "binding_within_the_cluster_lifted_off_and_frozen_eV": 0.48, "binding_of_that_frozen_cluster_to_the_slab_eV": 1.09, "distance_to_its_periodic_image_ang": 9.9, "atoms_from_its_middle_ang": ["Mn -1.23 0.71 0.07", "Mn 1.23 -0.71 -0.07"], "nearest_slab_atoms_ang": ["C -0.88 0.54 -2.43", "C 0.36 -0.18 -2.43", "C 0.35 -1.60 -2.42", "C 1.59 0.54 -2.42", "C -2.11 -0.18 -2.41", "C -0.87 1.96 -2.41", "C 1.58 -2.31 -2.40", "C 2.82 -0.17 -2.40", "C 2.82 -1.60 -2.40", "C -3.33 0.54 -2.39", "C -2.10 2.66 -2.39"]}, "heaped": {"shape": "a line", "raised_atoms": 1, "distances_between_neighbours_ang": [2.43], "each_atom's_nearest_in_the_slab_ang": ["C 3.65", "C 2.25, C 2.29, C 2.30, C 2.36, C 2.37, C 2.38"], "heights_over_the_clean_slab's_highest_atom_but_H_ang": [3.63, 1.81], "largest_move_of_a_slab_atom_but_H_ang": 0.04, "bader_charge_e": 0.79, "atoms'_Hirshfeld_moments_muB": [5.2, -3.9], "moment_of_the_cell_muB": 1.2, "work_function_eV": 2.93, "binding_within_the_cluster_lifted_off_and_frozen_eV": 0.54, "binding_of_that_frozen_cluster_to_the_slab_eV": 0.7, "distance_to_its_periodic_image_ang": 11.0, "atoms_from_its_middle_ang": ["Mn -0.72 -0.35 0.91", "Mn 0.72 0.35 -0.91"], "nearest_slab_atoms_ang": ["C 1.88 1.03 -2.71", "C 1.88 -0.40 -2.74", "C 0.64 1.74 -2.75", "C 0.64 -1.11 -2.76", "C -0.59 1.03 -2.76", "C -0.60 -0.40 -2.74", "C 3.12 1.74 -2.71", "C 3.11 -1.11 -2.71", "C 0.65 3.16 -2.72"]}}, "lone_adatom": {"binding_against_the_free_atom_eV": {"r²SCAN+rVV10": 0.41, "PBEsol": 0.48, "rev-vdW-DF2": 0.2}, "in_r²SCAN+rVV10": {"each_atom's_nearest_in_the_slab_ang": ["C 2.49, C 2.50, C 2.50, C 2.50, C 2.50, C 2.51"], "heights_over_the_clean_slab's_highest_atom_but_H_ang": [2.04], "largest_move_of_a_slab_atom_but_H_ang": 0.02, "bader_charge_e": 0.65, "atoms'_Hirshfeld_moments_muB": [5.5], "moment_of_the_cell_muB": 5.8, "work_function_eV": 3.48}}, "free_atom's_unpaired_electrons": {"r²SCAN+rVV10": 5.0, "PBEsol": 5.0, "rev-vdW-DF2": 5.0}, "clean_slab_in_r²SCAN+rVV10": {"work_function_eV": 4.27}, "run_times": ["relaxations with a learned potential, and not DFT, 5 runs (51 to 52 atoms): 1 to 7 s each on one shared H100.", "search for a cluster's structures on the learned potential PET-MAD-S v1.6.0, 2 runs (51 to 52 atoms): 89 to 165 s each on 8 vCPUs (Intel Xeon).", "search for a cluster's structures on the learned potential PET-OMat-S v1.0.0, 2 runs (51 to 52 atoms): 72 to 130 s each on 8 vCPUs (Intel Xeon).", "r²SCAN+rVV10 points of a first look at a cluster, in the DFT code, 8 runs (51 to 52 atoms): 67 to 213 s each on 8 vCPUs (AMD EPYC, AMD EPYC 9755, Intel Xeon).", "r²SCAN+rVV10 points of a first look at a cluster (first steps chosen on PET-MAD-S v1.6.0, corrected to them), in the DFT code, 8 runs (51 to 52 atoms): 95 to 1,023 s each on 8 vCPUs (AMD EPYC, Intel Xeon).", "r²SCAN+rVV10 points of a first look at a cluster (first steps chosen on PET-OMat-S v1.0.0, corrected to them), in the DFT code, 5 runs (51 to 52 atoms): 109 to 546 s each on 8 vCPUs (AMD EPYC, Intel Xeon).", "r²SCAN+rVV10 points that relax a cluster, in the DFT code, 4 runs (52 atoms): 39 to 123 s each on 8 vCPUs (AMD EPYC, AMD EPYC 9755, Intel Xeon).", "r²SCAN+rVV10 points that relax a cluster (first steps chosen on PET-OMat-S v1.0.0, corrected to them), in the DFT code, 4 runs (51 to 52 atoms): 70 to 329 s each on 8 vCPUs (AMD EPYC 9755, Intel Xeon).", "r²SCAN+rVV10 points that relax a cluster (first steps chosen on PET-MAD-S v1.6.0, corrected to them), in the DFT code, 4 runs (51 to 52 atoms): 237 to 662 s each on 8 vCPUs (AMD EPYC, Intel Xeon).", "r²SCAN+rVV10 points that relax a cluster, with the search for lower states, in the DFT code, 2 runs (52 atoms): 242 to 513 s each on 16 vCPUs (AMD EPYC, Intel Xeon).", "r²SCAN+rVV10 points that relax a cluster, with the search for lower states (first steps chosen on PET-MAD-S v1.6.0, corrected to them), in the DFT code (52 atoms): 1,624 s on 16 vCPUs (AMD EPYC).", "r²SCAN+rVV10 points that relax a cluster, with the search for lower states (first steps chosen on PET-OMat-S v1.0.0, corrected to them), in the DFT code, 2 runs (51 to 52 atoms): 167 to 791 s each on 16 vCPUs (AMD EPYC).", "PBEsol points that relax a cluster, with the search for lower states, in the DFT code (52 atoms): 144 s on 16 vCPUs (AMD EPYC).", "rev-vdW-DF2 points that relax a cluster, with the search for lower states, in the DFT code (52 atoms): 338 s on 16 vCPUs (Intel Xeon).", "r²SCAN+rVV10 single points of a cluster lifted off its slab, with the search for lower states, in the DFT code, 2 runs (2 atoms): 287 to 387 s each on 8 vCPUs (AMD EPYC 9755, Intel Xeon).", "PBEsol points that relax a cluster, with the search for lower states (first steps chosen on PET-MAD-S v1.6.0, corrected to them), in the DFT code (52 atoms): 541 s on 16 vCPUs (AMD EPYC 9755).", "rev-vdW-DF2 points that relax a cluster, with the search for lower states (first steps chosen on PET-MAD-S v1.6.0, corrected to them), in the DFT code (52 atoms): 618 s on 16 vCPUs (Intel Xeon).", "r²SCAN+rVV10 scan of a sheet's lattice constant in the DFT code (2 atoms): 6 s on 8 vCPUs (AMD EPYC).", "r²SCAN+rVV10 relaxation of a clean slab (50 atoms): 83 s on 16 vCPUs (AMD EPYC).", "test of whether clusters break a slab's bonds, on the learned potential PET-MAD-S v1.6.0 (54 atoms): 87 s on 4 vCPUs (Intel Xeon).", "test of whether clusters break a slab's bonds, on the learned potential PET-OMat-S v1.0.0 (54 atoms): 56 s on 4 vCPUs (Intel Xeon).", "drawing of a cluster's random starts, 14 runs (51 to 56 atoms): 1 to 3 s each on 4 vCPUs (AMD EPYC, Intel Xeon).", "PBEsol scan of a sheet's lattice constant in the DFT code (2 atoms): 5 s on 8 vCPUs (AMD EPYC).", "PBEsol relaxation of a clean slab, 2 runs (50 atoms): 5 to 56 s each on 16 vCPUs (AMD EPYC).", "PBEsol points that relax a cluster, with the search for lower states (first steps chosen on PET-OMat-S v1.0.0, corrected to them), in the DFT code (51 atoms): 94 s on 16 vCPUs (AMD EPYC 9R45).", "rev-vdW-DF2 scan of a sheet's lattice constant in the DFT code (2 atoms): 8 s on 8 vCPUs (AMD EPYC).", "rev-vdW-DF2 relaxation of a clean slab, 2 runs (50 atoms): 7 to 63 s each on 16 vCPUs (AMD EPYC).", "rev-vdW-DF2 points that relax a cluster, with the search for lower states (first steps chosen on PET-OMat-S v1.0.0, corrected to them), in the DFT code (51 atoms): 268 s on 16 vCPUs (AMD EPYC 9755).", "r²SCAN+rVV10 single point of a clean slab, with the search for lower states, in the DFT code (50 atoms): 69 s on 16 vCPUs (AMD EPYC).", "r²SCAN+rVV10 states of a free atom in the DFT code (1 atoms): 39 s on 8 vCPUs (AMD EPYC).", "PBEsol single point of a clean slab, with the search for lower states, in the DFT code (50 atoms): 43 s on 16 vCPUs (AMD EPYC).", "PBEsol states of a free atom in the DFT code (1 atoms): 10 s on 8 vCPUs (AMD EPYC).", "rev-vdW-DF2 single point of a clean slab, with the search for lower states, in the DFT code (50 atoms): 51 s on 16 vCPUs (AMD EPYC).", "rev-vdW-DF2 states of a free atom in the DFT code (1 atoms): 22 s on 8 vCPUs (AMD EPYC)."]}